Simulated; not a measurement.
{"formula": "Rb3OsO5", "space_group": "Cmcm", "property": "Bader charges", "method": {"name": "r²SCAN, with Bader's analysis of the density", "program": "our DFT code", "known_error": "In our tests on over 100 crystals, our DFT code's and VASP's mean charges of an element differed by 0.01 e in the median, and by about 0.3 e at most, in perchlorates, where our DFT code's match a calculation with all the electrons."}, "notes": ["Sites are numbered by element in the order of the structure's list, and are given only where an element's atoms differ by 0.05 e or more.", "A Bader charge is not an oxidation state: in a salt it's usually smaller, and in an alloy it also counts how the atoms share the space.", "Our own script averages the atoms' charges, and gives any maximum of the density on a bond between two like atoms of a non-metal or metalloid to those atoms.", "The values leave out spin–orbit coupling.", "The remaining notes are on the crystal's structure and ground state.", "The magnetic orders were compared without spin–orbit coupling, which is strong on Os, and can change which is lowest.", "r²SCAN can choose the wrong magnetic order, or give one to a crystal that really has none."], "caution": "The crystal's structure or ground state is in some doubt; see the notes after the results.", "values": {"mean_charges_e": {"Rb": 0.87, "Os": 2.62, "O": -1.05}, "charges_of_unlike_sites_e": {"O1": -1.04, "O2": -1.0, "O3": -1.09}, "mean_basin_volumes_Å3": {"Rb": 25.5, "Os": 11.3, "O": 16.6}}, "structure": {"cell": {"a": 9.358, "b": 8.415, "c": 8.68}, "sites": [["Rb", "4c", 0, 0.198, 0.25], ["Rb", "8e", 0.2703, 0, 0], ["Os", "4c", 0, 0.742, 0.25], ["O", "4c", 0, 0.5262, 0.25], ["O", "8f", 0, 0.1617, 0.5679], ["O", "8g", 0.2004, 0.7388, 0.25]], "relaxed_in": "r²SCAN", "starting_structure": "a guess, made by putting other elements into another crystal's structure, and relaxing or resizing it with learned potentials"}, "ground_state": {"method": "r²SCAN", "program": "our DFT code", "energy_above_hull_meV_per_atom": 0, "magnetic_order": "antiferromagnetic"}, "notes_on_the_results": {"notes": ["The remaining notes are on the crystal's structure and ground state.", "The ground state's band edges weren't searched for again with spin–orbit coupling, so its gap with that may be too wide.", "Without a U, the gap in r²SCAN of a compound with moments on an open d shell can be several times too narrow."]}, "run_times": {"this_property": ["Our DFT code, r²SCAN single point with Bader charges (36 atoms, 128 k-points, spin-polarised): 39 s on 16 vCPUs (AMD EPYC)."]}}